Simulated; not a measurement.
{"material": "Pnma YScO₃(001) on Pnma PrScO₃(100)", "family": "junctions of semiconductors and insulators", "design": {"substrate": "PrScO3", "film": "YScO3", "fit": 1}, "method": "One abrupt interface between two stoichiometric slabs in vacuum, at 0 K, with the film strained to the substrate. Indices are on the axes of each space group's standard setting. Each crystal was relaxed beforehand in r²SCAN+rVV10 in VASP. The learned potential PET-MAD ranked its faces and endings, and with D3 chose the arrangement, and but for magnetic metals and some other magnets set the film's thinning and inner displacements and each slab's far face, which DFT holds as they are. r²SCAN+rVV10 in our DFT code (PAW, 480 eV, dipole correction) relaxed up to 6 Å on each side of the interface, and the same atoms of each slab alone, for up to three pairs of endings. The values are those of the pair with the highest work of separation less the cost of its two cuts, which is the potential's less what the bare slabs gain in DFT. Band edges are those of the unstrained bulk crystals in HSE06, plus any spin–orbit shift from r²SCAN in VASP, lined up by the atoms' potentials in each slab's middle, and followed to the interface along any field there.", "check_against_measurements": {"summary": "The valence offsets were compared with published measurements on 103 pairs, whatever face was measured, and the conduction offsets on 40, many of them derived from measured gaps. They were 0.91 and 0.93 eV off (root mean square). Half of the valence offsets were within 0.38 eV, but 19 missed by over 1 eV, and the worst by 3.9 eV. Sorted afterwards, those with a face that is said to be made neutral by a partly filled plane, or with a warning of a field, did no better than predicting no change, and those with a gap of over 6 eV were about 1.2 eV off. The work and the dipole are unchecked. About a fifth of the library was added after this comparison: most of its magnets, ordered alloys and semimetals, every crystal of over 24 atoms, and those with Pr, Nd or a noble gas.", "properties": {"valence offset": {"bar": "missed, with a mean error in a change of 0.92 eV, against a bar of 0.35 and 1.76 for predicting no change", "least_change_taken_as_resolved": "0.95 eV"}, "conduction offset": {"bar": "missed, with a mean error in a change of 0.70 eV, against a bar of 0.35 and 1.42 for predicting no change", "least_change_taken_as_resolved": "0.95 eV"}}}, "warnings": ["The 4f electrons of Pr are held in the core, as for a trivalent atom, by pslibrary's PAW files with an added f projector that was set by agreement with VASP.", "In real PrScO₃, 4f levels can lie inside this gap, which may then be narrower by over 1 eV, with a higher valence edge, and neither code has them.", "Nothing tests how far the two crystals would react in time, or whether this interface could be grown. Other faces, endings or oxygen contents can give very different values."], "substrate": {"formula": "PrScO3", "space_group": "Pnma", "lattice_lengths_A": [5.805, 8.038, 5.608], "face": "(100)", "cells_in_the_ending": 1, "outer_planes_before_relaxing": "O₂, PrO at 0.9 Å, Sc₂O at 1.2 Å, Pr at 1.5 Å", "on_the_relaxed_bare_face": "each element's outermost atom lies at a depth of 0.0 Å for O, 0.7 Å for Pr and 0.9 Å for Sc", "hse06_gap_eV": 6.07, "r2scan_rvv10_gap_without_spin_orbit_coupling_eV": 4.87, "spin_orbit_coupling_included": true, "bare_ionisation_energy_eV": 7.08, "bare_electron_affinity_eV": 1.01}, "film": {"formula": "YScO3", "space_group": "Pnma", "lattice_lengths_A": [5.715, 7.888, 5.417], "face": "(001)", "cells_in_the_ending": 1, "outer_planes_before_relaxing": "O₂, O at 0.3 Å, Y₂Sc₂ at 1.0 Å, O at 1.7 Å", "on_the_relaxed_bare_face": "each element's outermost atom lies at a depth of 0.0 Å for O, 0.7 Å for Y and 0.8 Å for Sc", "note": "The lattice lengths are the unstrained crystal's, and the bare levels the strained film's.", "hse06_gap_eV": 6.3, "r2scan_rvv10_gap_without_spin_orbit_coupling_eV": 5.03, "spin_orbit_coupling_included": true, "bare_ionisation_energy_eV": 6.78, "bare_electron_affinity_eV": 0.47}, "fit": "1 cell of YScO₃(001) on 1 of PrScO₃(100), with [100] along [001], in 45.1 Å² and 140 atoms; the film is strained by +1.9% and −1.9% in the plane and +0.1% along its normal", "values": {"valence_offset_eV": 0.24, "conduction_offset_eV": 0.48, "work_of_separation_J_per_m2": 2.93, "shortest_distance_across_A": 2.04, "interface_dipole_eV": -0.06, "alignment": "staggered (type II), with the lower conduction edge in PrScO₃ and the higher valence edge in YScO₃"}, "standard_errors": {}, "definitions": {"valence_offset_eV": "The film's valence edge less the substrate's.", "conduction_offset_eV": "The film's conduction edge less the substrate's.", "work_of_separation_J_per_m2": "The energy to part the interface into two relaxed slabs, with the film still strained.", "shortest_distance_across_A": "The shortest distance between an atom of the substrate and one of the film.", "interface_dipole_eV": "How far joining raises the film's levels against the substrate's, from where a common vacuum level puts them."}, "search": ["the learned potential PET-MAD, with D3's dispersion, relaxed 32 placings, and has a work of separation of 3.06 J/m² for this one", "PrScO₃ ends, before relaxing and in one cell of its face, in O₂, PrO at 0.9 Å, Sc₂O at 1.2 Å, Pr at 1.5 Å", "YScO₃ ends, before relaxing and in one cell of its face, in O₂, O at 0.3 Å, Y₂Sc₂ at 1.0 Å, O at 1.7 Å", "the potential has no spin, and was given La in place of Pr"], "other_endings": [], "bonding": "shortest distance across 2.04 Å (O–Sc, the film's atom first); contacts within 1.17 times their covalent radii and 0.7 Å of both atoms' shortest: O–Sc 4.4 per nm² at 2.04 Å, Sc–O 4.4 per nm² at 2.07 Å, O–Pr 2.2 per nm² at 2.27 Å, Y–O 6.7 per nm² at 2.50–2.59 Å", "structure": {"cell_A": [[5.608, 0.0, 0.0], [0.0, 8.038, 0.0], [0.0, 0.0, 51.2]], "symbols": "O O Pr O Sc Sc O Pr O O O O Pr O Sc Sc O Pr O O O O Pr O Sc Sc O Pr O O O O Pr O Sc Sc O Pr O O O O Pr O Sc Sc O Pr O O O O Pr O Sc Sc O Pr O O O O Pr O Sc Sc O Pr O O O O O Y Sc Sc Y O O O O O O Y Sc Sc Y O O O O O O Y Sc Sc Y O O O O O O Y Sc Sc Y O O O O O O Y Sc Sc Y O O O O O O Y Sc Sc Y O O O O O O Y Sc Sc Y O O O", "substrate_atoms": 70, "positions_from_the_learned_potential_A": [[3.66, 3.91, 6.56], [3.66, 0.11, 6.56], [2.9, 6.03, 7.26], [0.49, 2.01, 7.18], [5.44, 0.1, 7.51], [5.44, 3.92, 7.5], [5.23, 6.03, 7.55], [2.77, 2.01, 7.62], [1.62, 4.41, 8.62], [1.62, 7.64, 8.62], [4.5, 3.62, 9.23], [4.5, 0.39, 9.23], [0.1, 6.03, 10.03], [2.24, 2.01, 10.13], [2.77, 0.02, 10.33], [2.77, 4.01, 10.33], [3.34, 6.03, 10.47], [5.54, 2.01, 10.67], [1.12, 4.46, 11.53], [1.12, 7.6, 11.53], [3.93, 3.58, 12.1], [3.93, 0.44, 12.1], [2.73, 6.03, 12.95], [0.58, 2.01, 13.05], [0.0, 0.0, 13.26], [0.0, 4.02, 13.26], [5.02, 6.03, 13.48], [2.88, 2.01, 13.58], [1.68, 4.46, 14.43], [1.68, 7.6, 14.43], [4.49, 3.58, 15.0], [4.49, 0.44, 15.0], [0.08, 6.03, 15.85], [2.22, 2.01, 15.95], [2.8, 0.0, 16.17], [2.8, 4.02, 16.17], [3.39, 6.03, 16.38], [5.53, 2.01, 16.48], [1.12, 4.46, 17.33], [1.12, 7.6, 17.33], [3.93, 3.58, 17.9], [3.93, 0.44, 17.9], [2.73, 6.03, 18.76], [0.58, 2.01, 18.86], [0.0, 0.0, 19.07], [0.0, 4.02, 19.07], [5.02, 6.03, 19.28], [2.88, 2.01, 19.38], [1.68, 4.46, 20.23], [1.68, 7.6, 20.23], [4.5, 3.6, 20.78], [4.5, 0.42, 20.79], [0.06, 6.02, 21.84], [2.32, 2.01, 21.74], [2.81, 8.03, 21.93], [2.81, 4.02, 21.93], [3.28, 6.03, 22.2], [5.54, 2.01, 22.21], [1.15, 4.09, 23.13], [1.15, 7.96, 23.13], [3.96, 3.58, 23.66], [3.96, 0.44, 23.66], [2.93, 6.03, 24.66], [0.23, 2.01, 25.32], [5.6, 7.97, 24.87], [5.6, 4.09, 24.87], [5.26, 6.03, 24.34], [2.65, 2.01, 24.79], [1.69, 4.52, 25.97], [1.68, 7.53, 25.98], [0.74, 0.18, 44.63], [0.74, 3.84, 44.64], [2.5, 6.03, 44.38], [5.42, 2.02, 43.9], [2.6, 4.08, 43.86], [2.6, 7.99, 43.86], [0.24, 6.03, 43.83], [3.15, 2.01, 43.57], [4.41, 7.47, 42.76], [4.41, 4.59, 42.76], [1.71, 7.56, 42.12], [1.71, 4.49, 42.12], [0.31, 2.01, 41.82], [3.13, 6.03, 41.32], [5.56, 4.04, 41.14], [5.56, 8.02, 41.14], [2.45, 2.02, 41.04], [5.28, 6.03, 40.44], [3.89, 0.6, 40.09], [3.89, 3.43, 40.09], [1.08, 0.56, 39.48], [1.08, 3.47, 39.48], [2.49, 6.03, 39.14], [5.27, 2.01, 38.55], [2.8, 4.02, 38.44], [2.8, 0.0, 38.44], [0.33, 6.03, 38.33], [3.11, 2.01, 37.75], [4.52, 7.49, 37.4], [4.51, 4.57, 37.4], [1.71, 7.49, 36.77], [1.71, 4.57, 36.77], [0.31, 2.01, 36.43], [3.14, 6.03, 35.84], [5.6, 4.02, 35.73], [5.6, 0.0, 35.73], [2.46, 2.01, 35.62], [5.29, 6.03, 35.03], [3.89, 0.56, 34.69], [3.89, 3.47, 34.69], [1.08, 0.56, 34.06], [1.08, 3.47, 34.06], [2.49, 6.03, 33.72], [5.27, 2.01, 33.13], [2.8, 4.02, 33.02], [2.8, 0.0, 33.02], [0.33, 6.03, 32.91], [3.11, 2.01, 32.32], [4.52, 7.49, 31.98], [4.51, 4.57, 31.98], [1.71, 7.48, 31.36], [1.7, 4.59, 31.36], [0.31, 2.01, 31.01], [3.15, 6.03, 30.46], [0.0, 4.01, 30.32], [0.0, 0.01, 30.31], [2.47, 2.01, 30.19], [5.29, 6.03, 29.6], [3.9, 0.54, 29.3], [3.9, 3.47, 29.3], [1.09, 0.58, 28.65], [1.1, 3.44, 28.66], [2.48, 6.03, 28.31], [5.3, 2.02, 27.65], [2.82, 4.05, 27.65], [2.82, 8.0, 27.65], [0.3, 6.03, 27.49], [3.12, 2.01, 27.01], [4.55, 7.6, 26.6], [4.56, 4.44, 26.61]], "relaxed_positions_A": [[3.66, 3.91, 6.56], [3.66, 0.11, 6.56], [2.9, 6.03, 7.26], [0.49, 2.01, 7.18], [5.44, 0.1, 7.51], [5.44, 3.92, 7.5], [5.23, 6.03, 7.55], [2.77, 2.01, 7.62], [1.62, 4.41, 8.62], [1.62, 7.64, 8.62], [4.5, 3.62, 9.23], [4.5, 0.39, 9.23], [0.1, 6.03, 10.03], [2.24, 2.01, 10.13], [2.77, 0.02, 10.33], [2.77, 4.01, 10.33], [3.34, 6.03, 10.47], [5.54, 2.01, 10.67], [1.12, 4.46, 11.53], [1.12, 7.6, 11.53], [3.93, 3.58, 12.1], [3.93, 0.44, 12.1], [2.73, 6.03, 12.95], [0.58, 2.01, 13.05], [0.0, 0.0, 13.26], [0.0, 4.02, 13.26], [5.02, 6.03, 13.48], [2.88, 2.01, 13.58], [1.68, 4.46, 14.43], [1.68, 7.6, 14.43], [4.49, 3.58, 15.0], [4.49, 0.44, 15.0], [0.08, 6.03, 15.85], [2.22, 2.01, 15.95], [2.8, 0.0, 16.17], [2.8, 4.02, 16.17], [3.39, 6.03, 16.38], [5.53, 2.01, 16.48], [1.12, 4.46, 17.33], [1.12, 7.6, 17.33], [3.93, 3.58, 17.9], [3.93, 0.44, 17.9], [2.73, 6.03, 18.76], [0.58, 2.01, 18.86], [0.0, 0.0, 19.07], [0.0, 4.02, 19.07], [5.02, 6.03, 19.28], [2.88, 2.01, 19.38], [1.68, 4.46, 20.23], [1.68, 7.6, 20.23], [4.5, 3.56, 20.79], [4.5, 0.46, 20.79], [0.08, 6.03, 21.81], [2.26, 2.01, 21.76], [2.81, 8.04, 21.91], [2.81, 4.02, 21.91], [3.29, 6.03, 22.15], [5.52, 2.01, 22.27], [1.16, 4.17, 23.12], [1.16, 7.88, 23.12], [3.95, 3.57, 23.65], [3.95, 0.44, 23.65], [2.88, 6.03, 24.56], [0.24, 2.01, 25.21], [5.59, 7.96, 24.86], [5.59, 4.1, 24.86], [5.21, 6.03, 24.35], [2.62, 2.01, 24.78], [1.72, 4.5, 25.93], [1.72, 7.56, 25.93], [0.75, 0.18, 44.62], [0.75, 3.83, 44.63], [2.51, 6.03, 44.36], [5.44, 2.01, 43.89], [2.61, 4.08, 43.85], [2.61, 7.98, 43.84], [0.26, 6.03, 43.82], [3.16, 2.01, 43.56], [4.42, 7.47, 42.74], [4.42, 4.59, 42.75], [1.72, 7.56, 42.11], [1.73, 4.48, 42.11], [0.32, 2.01, 41.8], [3.14, 6.03, 41.3], [5.58, 4.04, 41.13], [5.58, 8.02, 41.13], [2.46, 2.01, 41.02], [5.29, 6.03, 40.43], [3.9, 0.6, 40.08], [3.9, 3.42, 40.08], [1.1, 0.55, 39.47], [1.1, 3.47, 39.47], [2.5, 6.03, 39.13], [5.28, 2.01, 38.54], [2.81, 4.02, 38.43], [2.81, 0.0, 38.43], [0.35, 6.03, 38.32], [3.12, 2.01, 37.73], [4.53, 7.49, 37.39], [4.53, 4.57, 37.39], [1.73, 7.49, 36.76], [1.72, 4.57, 36.76], [0.32, 2.01, 36.41], [3.15, 6.03, 35.83], [5.62, 4.02, 35.72], [5.62, 0.0, 35.72], [2.48, 2.01, 35.61], [5.31, 6.03, 35.02], [3.9, 0.55, 34.68], [3.9, 3.47, 34.68], [1.1, 0.55, 34.04], [1.1, 3.47, 34.04], [2.5, 6.03, 33.7], [5.28, 2.01, 33.12], [2.81, 4.02, 33.0], [2.81, 0.0, 33.0], [0.35, 6.03, 32.89], [3.12, 2.01, 32.31], [4.53, 7.49, 31.97], [4.53, 4.57, 31.97], [1.72, 7.48, 31.35], [1.72, 4.58, 31.35], [0.33, 2.01, 31.0], [3.17, 6.03, 30.45], [0.02, 4.01, 30.3], [0.02, 0.01, 30.3], [2.48, 2.01, 30.17], [5.31, 6.03, 29.59], [3.92, 0.55, 29.28], [3.92, 3.47, 29.28], [1.12, 0.58, 28.64], [1.12, 3.44, 28.64], [2.5, 6.03, 28.29], [5.3, 2.01, 27.64], [2.84, 4.06, 27.62], [2.84, 8.0, 27.62], [0.33, 6.03, 27.48], [3.12, 2.01, 26.99], [4.61, 7.65, 26.63], [4.61, 4.41, 26.64]], "largest_force_eV_per_A": 0.053}, "run_times": ["structure search with the learned potential PET-MAD and D3 (140 atoms): 352 s on 16 vCPUs (AMD EPYC).", "r²SCAN+rVV10 potentials and edges of a bulk crystal in our DFT code, 2 runs (20 atoms): 6 to 13 s each on 16 vCPUs (AMD EPYC).", "HSE06 band edges of a bulk crystal in our DFT code (20 atoms): 122 s on 60 vCPUs (AMD EPYC).", "HSE06 band edges of a bulk crystal in our DFT code (20 atoms): 14 s on 60 vCPUs (AMD EPYC).", "r²SCAN+rVV10 relaxation of a slab in our DFT code, 3 runs (70 to 140 atoms): 66 to 262 s each on 16 vCPUs (Intel Xeon).", "r²SCAN+rVV10 single point of a slab in our DFT code, 3 runs (70 to 140 atoms): 43 to 196 s each on 16 vCPUs (Intel Xeon)."]}